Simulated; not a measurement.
{"formula": "Ba3Sr2Si2N6", "space_group": "C2/c", "property": "phonon spectrum", "method": {"name": "harmonic phonons by finite displacements in r²SCAN", "program": "The DFT code for the forces and phonopy 4.13 for the interpolation, with our own scripts for the force constants and sums", "known_error": "In our tests of r²SCAN on insulators without moments, the highest optical frequency at Γ, without any longitudinal shift, was typically 1.3% from the measured one (91 crystals) and the entropy at 298 K 1.2% (62), with nine in ten within about 6 and 4%, but one soft polar mode was 30% too low."}, "notes": ["The force constants are from frozen waves at 6 distinct wavevectors, on a superlattice that is at least 12 Å across.", "The LO–TO splitting is from Born charges and ε∞ found by perturbation theory with r²SCAN.", "The optical frequencies at Γ are without the shift of the longitudinal modes.", "The sums over the modes are given whether or not the crystal survives to each temperature, and leave out anharmonicity and thermal expansion.", "An instability between the calculated wavevectors could be missed, as could a weak one to a uniform strain.", "The Debye temperature is that of a Debye spectrum with the same mean frequency, and can lie far from the usual one, which rests on the sound waves.", "The dispersion's lines are in the reciprocal axes of the conventional cell, and run from Γ up to the wave that doubles the primitive cell. A point with * is interpolated, which is least sure for the lowest branches, and can make a real mode imaginary. At ζ = 0 the longitudinal modes have their shift for that direction.", "Wavevectors q are in the reciprocal axes of the conventional cell.", "The remaining notes are on the crystal's structure and ground state.", "The gap in r²SCAN is typically 20 to 30% too narrow, by our tests."], "structure": {"cell": {"a": 10.289, "b": 6.895, "c": 13.564, "beta": 100.5}, "sites": [["Ba", "4e", 0, 0.1032, 0.25], ["Ba", "8f", 0.0576, 0.2336, 0.9918], ["Sr", "8f", 0.1548, 0.4377, 0.7128], ["Si", "8f", 0.2235, 0.3561, 0.4241], ["N", "8f", 0.0683, 0.4482, 0.3744], ["N", "8f", 0.1601, 0.0841, 0.6509], ["N", "8f", 0.2168, 0.0943, 0.4447]], "relaxed_in": "r²SCAN", "starting_structure": "a guess, made by putting other elements into another crystal's structure, and relaxing or resizing it with learned potentials"}, "values": {"has_imaginary_modes": false, "highest_frequency_cm-1": 853, "optical_frequencies_at_gamma_cm-1": [50, 52, 53, 65, 65, 79, 81, 81, 86, 88, 93, 100, 100, 102, 111, 119, 125, 126, 128, 128, 134, 138, 153, 153, 155, 157, 173, 177, 189, 194, 194, 198, 208, 223, 234, 241, 253, 258, 267, 285, 289, 319, 338, 349, 365, 394, 403, 408, 409, 428, 430, 459, 461, 464, 468, 515, 517, 550, 561, 583, 585, 637, 643, 691, 702, 704, 712, 722, 747, 750, 764, 776, 799, 808, 812], "highest_longitudinal_frequency_at_gamma_cm-1": 853, "frequencies_at_zone_boundary_cm-1": {"q = (0, 0, 1/2)": [30, 30, 35, 35, 56, 56, 67, 67, 74, 74, 83, 83, 90, 90, 94, 94, 111, 111, 123, 123, 128, 128, 130, 130, 150, 150, 156, 156, 160, 160, 186, 186, 194, 194, 202, 202, 234, 234, 260, 260, 276, 276, 289, 289, 326, 326, 359, 359, 404, 404, 408, 408, 424, 424, 460, 460, 481, 481, 514, 514, 557, 557, 584, 584, 644, 644, 703, 703, 712, 712, 748, 748, 762, 762, 797, 797, 810, 810], "q = (1, 0, 0)": [46, 54, 54, 63, 67, 67, 72, 76, 78, 86, 87, 87, 88, 89, 98, 106, 109, 111, 114, 123, 128, 129, 141, 143, 147, 150, 157, 157, 168, 176, 180, 196, 197, 198, 205, 220, 225, 229, 231, 239, 254, 263, 266, 278, 327, 334, 352, 357, 370, 401, 407, 408, 421, 422, 457, 460, 464, 474, 530, 531, 551, 557, 580, 585, 638, 643, 693, 699, 705, 709, 723, 740, 750, 785, 799, 820, 827, 828], "q = (1/2, 1/2, 0)": [48, 56, 62, 63, 64, 68, 73, 74, 75, 82, 87, 87, 91, 91, 99, 100, 109, 110, 113, 114, 125, 127, 128, 137, 137, 141, 149, 152, 165, 173, 186, 190, 197, 199, 206, 223, 228, 236, 238, 241, 259, 262, 281, 294, 297, 308, 357, 384, 400, 400, 406, 416, 423, 426, 451, 452, 470, 480, 517, 520, 557, 557, 575, 578, 661, 670, 695, 699, 706, 708, 728, 731, 756, 773, 789, 797, 813, 830], "q = (1/2, 1/2, 1/2)": [50, 50, 59, 60, 66, 67, 73, 76, 80, 81, 87, 91, 92, 95, 98, 102, 102, 110, 111, 114, 118, 128, 132, 134, 138, 139, 149, 160, 160, 175, 184, 193, 197, 201, 204, 226, 228, 230, 242, 243, 256, 263, 279, 286, 301, 311, 351, 392, 397, 404, 406, 412, 424, 426, 454, 462, 463, 472, 517, 522, 554, 559, 574, 581, 659, 669, 695, 702, 705, 707, 723, 743, 747, 773, 790, 801, 809, 831], "q = (1, 0, 1/2)": [53, 53, 57, 57, 67, 67, 73, 73, 85, 85, 87, 87, 89, 89, 101, 101, 116, 116, 118, 118, 130, 130, 136, 136, 150, 150, 157, 157, 170, 170, 191, 191, 198, 198, 205, 205, 229, 229, 235, 235, 258, 258, 273, 273, 330, 330, 356, 356, 388, 388, 404, 404, 422, 422, 458, 458, 470, 470, 530, 530, 554, 554, 583, 583, 641, 641, 696, 696, 707, 707, 729, 729, 767, 767, 816, 816, 824, 824]}, "dispersion_cm-1": {"(ζ, 0, 0)": {"ζ = 0": [0, 0, 0, 50, 53, 53, 65, 65, 79, 81, 81, 88, 93, 98, 100, 100, 102, 111, 119, 125, 127, 128, 128, 135, 139, 153, 153, 155, 157, 173, 189, 194, 194, 198, 208, 223, 233, 234, 241, 253, 258, 267, 289, 314, 322, 338, 349, 365, 394, 405, 408, 409, 428, 430, 459, 461, 465, 468, 517, 525, 550, 561, 583, 585, 638, 643, 691, 702, 704, 712, 731, 747, 750, 764, 799, 808, 812, 852], "ζ = 1/2*": [36, 36, 54, 60, 68, 72, 73, 77, 80, 82, 82, 84, 85, 89, 96, 101, 112, 112, 117, 122, 127, 129, 133, 135, 143, 148, 150, 156, 164, 170, 183, 193, 196, 200, 209, 222, 226, 234, 237, 244, 261, 263, 284, 300, 321, 322, 359, 362, 383, 404, 408, 409, 422, 426, 456, 457, 468, 470, 525, 527, 554, 554, 583, 584, 641, 641, 692, 704, 705, 708, 725, 735, 750, 782, 797, 814, 821, 843], "ζ = 1": [46, 54, 54, 63, 67, 67, 72, 76, 78, 86, 87, 87, 88, 89, 98, 106, 109, 111, 114, 123, 128, 129, 141, 143, 147, 150, 157, 157, 168, 176, 180, 196, 197, 198, 205, 220, 225, 229, 231, 239, 254, 263, 266, 278, 327, 334, 352, 357, 370, 401, 407, 408, 421, 422, 457, 460, 464, 474, 530, 531, 551, 557, 580, 585, 638, 643, 693, 699, 705, 709, 723, 740, 750, 785, 799, 820, 827, 828]}, "(0, ζ, 0)": {"ζ = 0": [0, 0, 0, 51, 52, 53, 65, 65, 79, 81, 86, 86, 88, 93, 100, 101, 102, 111, 120, 126, 128, 128, 129, 134, 138, 153, 155, 156, 157, 173, 177, 191, 194, 194, 198, 223, 234, 241, 251, 258, 267, 269, 285, 303, 319, 338, 349, 365, 394, 403, 409, 418, 428, 430, 459, 461, 465, 473, 515, 517, 550, 561, 583, 585, 637, 691, 692, 702, 704, 722, 722, 747, 750, 764, 776, 808, 810, 812], "ζ = 1/2*": [38, 50, 52, 57, 58, 72, 74, 77, 79, 85, 91, 92, 94, 96, 96, 101, 103, 103, 105, 116, 120, 124, 129, 139, 143, 147, 151, 165, 167, 174, 184, 189, 193, 200, 205, 222, 232, 237, 238, 247, 251, 264, 275, 288, 294, 310, 372, 382, 384, 402, 407, 422, 422, 426, 449, 455, 471, 478, 517, 520, 553, 560, 575, 579, 660, 677, 697, 701, 706, 712, 723, 743, 748, 770, 782, 796, 815, 828], "ζ = 1": [46, 54, 54, 63, 67, 67, 72, 76, 78, 86, 87, 87, 88, 89, 98, 106, 109, 111, 114, 123, 128, 129, 141, 143, 147, 150, 157, 157, 168, 176, 180, 196, 197, 198, 205, 220, 225, 229, 231, 239, 254, 263, 266, 278, 327, 334, 352, 357, 370, 401, 407, 408, 421, 422, 457, 460, 464, 474, 530, 531, 551, 557, 580, 585, 638, 643, 693, 699, 705, 709, 723, 740, 750, 785, 799, 820, 827, 828]}, "(0, 0, ζ)": {"ζ = 0": [0, 0, 0, 50, 52, 53, 65, 67, 79, 81, 81, 88, 88, 93, 100, 100, 102, 111, 119, 125, 126, 128, 128, 138, 146, 153, 153, 155, 157, 173, 177, 189, 194, 194, 198, 208, 234, 241, 253, 258, 267, 285, 288, 289, 321, 338, 349, 365, 394, 407, 408, 409, 428, 430, 459, 461, 468, 484, 517, 518, 550, 561, 583, 585, 643, 646, 702, 704, 711, 712, 747, 750, 758, 764, 796, 799, 808, 812], "ζ = 1/4*": [17, 17, 32, 44, 46, 56, 64, 70, 77, 80, 82, 86, 89, 90, 92, 98, 108, 111, 120, 126, 126, 128, 128, 135, 147, 154, 155, 155, 156, 168, 182, 188, 194, 194, 199, 206, 234, 237, 257, 264, 264, 285, 287, 289, 322, 333, 353, 363, 397, 407, 408, 409, 425, 428, 459, 461, 473, 485, 516, 516, 553, 560, 583, 584, 643, 646, 703, 704, 711, 712, 747, 749, 759, 763, 797, 798, 809, 812], "ζ = 1/2": [30, 30, 35, 35, 56, 56, 67, 67, 74, 74, 83, 83, 90, 90, 94, 94, 111, 111, 123, 123, 128, 128, 130, 130, 150, 150, 156, 156, 160, 160, 186, 186, 194, 194, 202, 202, 234, 234, 260, 260, 276, 276, 289, 289, 326, 326, 359, 359, 404, 404, 408, 408, 424, 424, 460, 460, 481, 481, 514, 514, 557, 557, 584, 584, 644, 644, 703, 703, 712, 712, 748, 748, 762, 762, 797, 797, 810, 810]}}, "density_of_states": {"bin_width_cm-1": 50, "percent_of_modes": [2, 17, 14, 9, 8, 6, 3, 4, 6, 5, 3, 5, 1, 3, 7, 4, 4, 0]}, "mean_frequency_cm-1": 329, "mean_frequency_by_element_cm-1": {"Ba": 95, "Sr": 143, "Si": 484, "N": 457}, "debye_temperature_of_the_mean_frequency_K": 631, "widest_gap_cm-1": 52, "branch_groups": [{"branches": 46, "range_cm-1": [0, 338], "kinetic_energy_percent": {"Ba": 39, "N": 27, "Sr": 26}}, {"branches": 8, "range_cm-1": [349, 430], "kinetic_energy_percent": {"N": 81, "Si": 18}}, {"branches": 4, "range_cm-1": [449, 485], "kinetic_energy_percent": {"N": 63, "Si": 37}}, {"branches": 2, "range_cm-1": [514, 531], "kinetic_energy_percent": {"N": 78, "Si": 21}}, {"branches": 2, "range_cm-1": [550, 561], "kinetic_energy_percent": {"N": 59, "Si": 40}}, {"branches": 2, "range_cm-1": [574, 585], "kinetic_energy_percent": {"N": 94}}, {"branches": 14, "range_cm-1": [637, 853], "kinetic_energy_percent": {"N": 70, "Si": 30}}], "zero_point_energy_meV_per_atom": 61.2, "vibrational_free_energy_meV_per_atom": {"50 K": 61, "100 K": 58, "200 K": 44, "298 K": 23, "600 K": -80, "1000 K": -272}, "vibrational_entropy_J_per_K_mol_atoms": {"50 K": 2.9, "100 K": 8.3, "200 K": 17.5, "298 K": 24.7, "600 K": 39.7, "1000 K": 51.9}, "isochoric_heat_capacity_J_per_K_mol_atoms": {"50 K": 5.3, "100 K": 10.4, "200 K": 16.2, "298 K": 19.5, "600 K": 23.2, "1000 K": 24.3}, "isochoric_specific_heat_at_298_K_J_per_g_K": 0.348, "mean_on_site_force_constant_N_per_m": {"Ba": 89, "Sr": 125, "Si": 469, "N": 209}, "rms_displacement_along_one_axis_at_298_K_Å": {"Ba": 0.099, "Sr": 0.09, "Si": 0.073, "N": 0.095}, "rms_displacement_along_one_axis_at_0_K_Å": {"Ba": 0.039, "Sr": 0.041, "Si": 0.042, "N": 0.06}, "rms_displacement_by_axis_at_298_K_Å": {"Ba": {"a": 0.101, "b": 0.095, "c": 0.097}, "Sr": {"a": 0.084, "b": 0.096, "c": 0.09}, "Si": {"a": 0.072, "b": 0.076, "c": 0.069}, "N": {"a": 0.097, "b": 0.099, "c": 0.087}}}, "ground_state": {"method": "r²SCAN", "program": "dft", "energy_above_hull_meV_per_atom": 0, "magnetic_order": "none"}, "notes_on_the_results": {"notes": ["The zone's boundary is listed only where a wave doubles the cell. The softest mode there has 64% of its kinetic energy on Ba and 23% on Sr. Ba moves furthest."]}, "run_times": {"this_property": ["r²SCAN single point, 179 runs: from 12 s (26 atoms, 64 k-points) to 96 s (52 atoms, 32 k-points) on 16 vCPUs, summing to 2.0 h.", "r²SCAN DFPT permittivity and Born charges with their ground state (26 atoms, 32 k-points, further k-points of its own for the field's response): 42 s on 16 vCPUs (Intel Xeon).", "phonopy, phonon spectrum and thermal properties from given force constants (26 atoms): 7 s on 4 vCPUs (AMD EPYC).", "phonopy, phonon density of states from given force constants (26 atoms): 3 s on 4 vCPUs (AMD EPYC).", "phonopy, phonon dispersion from given force constants (26 atoms): 3 s on 4 vCPUs (AMD EPYC).", "Together these used 32 vCPU-hours."]}}